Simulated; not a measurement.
{"film": "amorphous In₂O₃", "defect": "an oxygen vacancy", "series": "Oxygen vacancies in amorphous In₂O₃, from site to site", "method": "Plane-wave PAW DFT in our DFT code, at the one k-point (¼, ¼, ¼) and at the film's own fixed lattice. r²SCAN found the structures, with the middle of a smooth cutoff at 330 eV in the searches and then at 540 eV. HSE06, DD-PBE0 and HISS are single points at those structures, at 510 eV. DD-PBE0 has 1/ε∞ = 0.243 of exact exchange, by the film's calculated ε∞, and HISS is a double range-separated hybrid. An even number of electrons was relaxed without spin, and then tested for a lower magnetic state in r²SCAN, but in the hybrids only at saddles with a narrow gap. \"HSE06, relaxed\" is no single point, but has each structure converged again in HSE06. At each charge DFT relaxed starting structures about the site, and for a full shell that stayed there a learned potential proposed more. The lowest form at the site was taken, which needn't be the lowest in the cell. Where hops were searched, it then settled, step by step, into any lower minimum that it reaches with its electrons kept, either over less than 0.2 eV or, if that minimum is no hop away, by a way no higher than its lowest hop. Values are for the settled form unless they say otherwise. A vacancy lies at that O site of the perfect film which is left over when all O are matched to those by the least movement, so it can move while trapped electrons stay on some of the same metals. An ionised one often settles at another site, and its main level then includes that move. Annealing, which wasn't done, would let an ionised one find lower sites and the glass close up further about it, and so raise its levels. A hop moves an O or H by over 1.5 Å to another site, or changes what an H is bonded to. It keeps any trapped electrons at every minimum and saddle on its way, and in r²SCAN has a barrier back of at least 0.15 eV. Its barrier is r²SCAN's highest saddle over the start, with no zero-point energy or correction for images. Where it has several, those within 0.1 eV of that one were tested too, and some lower ones, as where its prefactor is large. Its rate adds the waiting time over any of them that lengthens the wait by a quarter or more in some method. An untested one may still be the slowest. A rate is along that one way, and counts no time in any minimum but the start. A hop's end may fall further. A single hop may be undone, so these aren't the activation energies of diffusion. Climbing-image nudged elastic bands (NEBs) ran towards the likeliest neighbouring minima. A saddle was sought at each hump, and any that converged was relaxed down both sides, until saddles, or NEBs with no hump, joined the two ends, or a few rounds had run. The lowest hops found are given, with each sort of end in turn. Rates are from harmonic transition-state theory with quantum modes and no thermal expansion, times Skodje and Truhlar's tunnelling factor for a parabolic barrier. A prefactor is one saddle's rate divided by exp(−barrier/kT), so it includes the zero-point energy, which the barrier leaves out. Every method's rate has r²SCAN's prefactor, in which any other mode within 15 cm⁻¹ of zero counts as 15. The modes are the whole cell's, at the lower cutoff. Structures and charges are r²SCAN's. In, Ga and Zn count as bonded to O within 2.65, 2.35 and 2.5 Å, and to H within 2.45, 2.2 and 2.25. A bond to O is broken or made if it passes that by 0.15 Å on both sides. Coordinates are in Å from the O, the vacant site, the H or the middle of two H.", "film's_making": "The film is modelled by 7 cubic, periodic and stoichiometric cells of 180 atoms, with no surface and no hydrogen of their own. A learned potential cooled each from a melt, at 30 K/ps from 1,900 to 700 K, at no pressure. Most compositions were cooled more slowly, but those like this one then tend to crystallise. 5 more of this film's cells were dropped for beginning to crystallise. r²SCAN relaxed the cells to zero pressure, though a cube keeps a shear stress of about 1 GPa, and aged them: it put a vacancy (neutral, and +2) or a proton at each O, or a hydride beside each metal atom, relaxed, undid that and relaxed again, and kept any form that was over 0.04 eV lower with no O–O or metal–metal bond. A wider search can still find lower ones. A sputtered or ALD film isn't made so, and its structure may differ.", "known_errors": "At 34 sites r²SCAN's search was repeated with twice the effort and another seed. Of their 50 lowest barriers, 37 stayed within 0.05 eV. The rest moved by a median of 24%, and three several-fold, mostly as the defect began in another form. At the full cutoff and with opposite finite differences, 12 hops' r²SCAN prefactors moved by 0.08 of a decade (root mean square; 20%), but the harmonic approximation itself wasn't tested. Converged again in cells eight times as large, in r²SCAN at the lower cutoff, 61 barriers moved by 0.10 eV (root mean square; 12% of their mean), and most where the defect rearranges the film widely. Nine more had saddles whose filled level lay over r²SCAN's conduction edge or within 0.3 eV of it, and at least four of those ionised. Even with their electrons kept at the defect, the nine fell by 25% on average (17% in HSE06 at those structures), and two by over 75%. At the same structures, 31 r²SCAN barriers differed in VASP by 0.05 eV (root mean square; 6%). Against the RPA at the same structures, 36 barriers of defects with H were on average 12% lower in r²SCAN, and 7 to 8% in HSE06 and DD-PBE0, while HISS's scattered by 12%. For 24 of bare vacancies, the root mean square difference was 5% in HSE06 and DD-PBE0, 10% in r²SCAN and 14% in HISS. ", "lab_check": "We found no measured barrier or rate that is known to be this defect's, so these values are unchecked. Models of films' anneals and transistors' drift that were built on like calculations have missed their tests against measurements.", "cell": {"atoms": "In72 O108", "side_Å": 13.59, "film's_density_g/cm³": 6.77}, "site": "cell 7, site 91 (In4), an O that was chosen at random, apart from its cell's others", "charges": [{"charge": "+2", "start": {"vacant_O_site_in_the_perfect_film": {"its_metals_(and_how_many_O_each_has)": "In at 2.12 Å (6 O), In at 2.12 Å (6 O), In at 2.18 Å (6 O), In at 2.25 Å (5 O)", "Bader_charge_e": -1.29, "electron's_potential_energy_over_the_mean_at_O_eV": -0.42}}, "search": "12 relaxations at neighbouring places, 47 NEBs and 53 saddles", "hops": [{"hop": "the vacancy moves", "saddles_on_the_way": 2, "film's_change": {"furthest_move": "O by 2.11 Å", "move_over_0.5_Å": "5 O and 5 In", "bonds_broken": "8 In–O", "bonds_made": "8 In–O"}, "saddle": {"its_unstable_mode_moves_most": "O", "moving_O's_metals": "In at 2.06 Å (4 O), In at 2.09 Å (5 O), In at 2.64 Å (5 O)", "atoms_within_3.5_Å_of_the_moving_O_xyz": "O 0.00 0.00 0.00; In -1.90 -0.70 -0.36; In 1.62 -1.15 0.63; O 2.03 0.93 1.36; In 0.16 1.58 2.11; O -1.63 -2.21 1.03; In 1.26 0.58 -2.72; O 1.49 2.30 -1.65; O -1.57 -2.09 -2.03; O 1.27 -3.08 -0.20; O 1.27 -1.85 2.60", "imaginary_wavenumber_cm⁻¹": 144}, "end": {"metals_about_the_emptied_site": "In4"}, "end_over_the_start_eV": {"r²SCAN": -0.75, "HSE06": -0.82, "DD-PBE0": -0.82, "HISS": -0.95, "HSE06, relaxed": -0.79}, "barrier_eV": {"r²SCAN": 0.35, "HSE06": 0.33, "DD-PBE0": 0.33, "HISS": 0.31, "HSE06, relaxed": 0.33}, "barrier's_range_across_methods": {"eV": 0.03, "percent_of_their_mean": 9}, "zero-point_change_eV": 0.0, "rates": {"100 °C": {"prefactor_THz": 5.0, "log10_of_the_rate_per_second": {"r²SCAN": 8.0, "HSE06": 8.2, "DD-PBE0": 8.2, "HISS": 8.4, "HSE06, relaxed": 8.2}, "range_in_decades": 0.4}, "250 °C": {"prefactor_THz": 5.3, "log10_of_the_rate_per_second": {"r²SCAN": 9.4, "HSE06": 9.5, "DD-PBE0": 9.5, "HISS": 9.7, "HSE06, relaxed": 9.5}, "range_in_decades": 0.3}, "400 °C": {"prefactor_THz": 5.4, "log10_of_the_rate_per_second": {"r²SCAN": 10.1, "HSE06": 10.2, "DD-PBE0": 10.3, "HISS": 10.4, "HSE06, relaxed": 10.3}, "range_in_decades": 0.2}}}, {"hop": "the vacancy moves", "saddles_on_the_way": 3, "film's_change": {"furthest_move": "O by 2.04 Å", "move_over_0.5_Å": "18 O and 7 In", "bonds_broken": "12 In–O", "bonds_made": "16 In–O"}, "saddle": {"its_unstable_mode_moves_most": "O", "moving_O's_metals": "In at 2.00 Å (5 O), In at 2.02 Å (6 O), In at 2.63 Å (6 O)", "atoms_within_3.5_Å_of_the_moving_O_xyz": "O 0.00 0.00 0.00; In 0.41 1.11 1.61; In -1.51 -1.25 -0.49; In 2.02 -1.64 0.37; O 2.39 0.26 1.43; O 1.86 -1.38 -1.72; O 0.29 -2.99 0.09; O -0.66 0.66 -2.88; In 0.04 2.45 -1.93; O -1.70 1.90 1.99; O -2.84 -0.41 1.54; O -3.09 0.11 -1.13; O -1.10 -2.41 -2.23", "imaginary_wavenumber_cm⁻¹": 119}, "end": {"metals_about_the_emptied_site": "In4"}, "end_over_the_start_eV": {"r²SCAN": -0.18, "HSE06": -0.09, "DD-PBE0": -0.1, "HISS": 0.02, "HSE06, relaxed": -0.06}, "barrier_eV": {"r²SCAN": 0.59, "HSE06": 0.61, "DD-PBE0": 0.61, "HISS": 0.7, "HSE06, relaxed": 0.63}, "barrier's_range_across_methods": {"eV": 0.11, "percent_of_their_mean": 18}, "zero-point_change_eV": 0.0, "rates": {"100 °C": {"prefactor_THz": 3.1, "log10_of_the_rate_per_second": {"r²SCAN": 4.6, "HSE06": 4.2, "DD-PBE0": 4.3, "HISS": 3.1, "HSE06, relaxed": 4.0}, "range_in_decades": 1.5}, "250 °C": {"prefactor_THz": 3.1, "log10_of_the_rate_per_second": {"r²SCAN": 6.8, "HSE06": 6.6, "DD-PBE0": 6.6, "HISS": 5.8, "HSE06, relaxed": 6.4}, "range_in_decades": 1.1}, "400 °C": {"prefactor_THz": 3.2, "log10_of_the_rate_per_second": {"r²SCAN": 8.1, "HSE06": 7.9, "DD-PBE0": 7.9, "HISS": 7.3, "HSE06, relaxed": 7.8}, "range_in_decades": 0.8}}}, {"hop": "the vacancy moves", "saddles_on_the_way": 1, "film's_change": {"furthest_move": "O by 1.98 Å", "move_over_0.5_Å": "8 O and 2 In", "bonds_broken": "5 In–O", "bonds_made": "5 In–O"}, "saddle": {"its_unstable_mode_moves_most": "O", "moving_O's_metals": "In at 2.04 Å (5 O), In at 2.13 Å (5 O)", "atoms_within_3.5_Å_of_the_moving_O_xyz": "O 0.00 0.00 0.00; In 0.75 1.82 -0.53; In -0.82 -1.85 0.65; O -2.62 -0.72 0.24; In -2.18 0.46 -1.60; In 0.93 0.14 2.72; O 0.67 -1.87 2.12; O -1.37 2.33 -1.07; O 2.48 -2.09 -0.39; O -0.25 -3.19 -0.97; O 2.91 1.52 -0.81; O -1.03 1.01 3.17", "imaginary_wavenumber_cm⁻¹": 190}, "end": {"metals_about_the_emptied_site": "In4"}, "end_over_the_start_eV": {"r²SCAN": 0.1, "HSE06": 0.09, "DD-PBE0": 0.09, "HISS": 0.1, "HSE06, relaxed": 0.05}, "barrier_eV": {"r²SCAN": 0.74, "HSE06": 0.75, "DD-PBE0": 0.75, "HISS": 0.8, "HSE06, relaxed": 0.77}, "barrier's_range_across_methods": {"eV": 0.06, "percent_of_their_mean": 8}, "zero-point_change_eV": -0.01, "rates": {"100 °C": {"prefactor_THz": 8.4, "log10_of_the_rate_per_second": {"r²SCAN": 3.0, "HSE06": 2.7, "DD-PBE0": 2.8, "HISS": 2.2, "HSE06, relaxed": 2.5}, "range_in_decades": 0.8}, "250 °C": {"prefactor_THz": 8.6, "log10_of_the_rate_per_second": {"r²SCAN": 5.8, "HSE06": 5.7, "DD-PBE0": 5.7, "HISS": 5.3, "HSE06, relaxed": 5.5}, "range_in_decades": 0.6}, "400 °C": {"prefactor_THz": 8.7, "log10_of_the_rate_per_second": {"r²SCAN": 7.4, "HSE06": 7.3, "DD-PBE0": 7.3, "HISS": 7.0, "HSE06, relaxed": 7.2}, "range_in_decades": 0.5}}}]}, {"charge": "0", "start": {"vacant_O_site_in_the_perfect_film": {"its_metals_(and_how_many_O_each_has)": "In at 2.12 Å (6 O), In at 2.12 Å (6 O), In at 2.18 Å (6 O), In at 2.25 Å (5 O)", "Bader_charge_e": -1.29, "electron's_potential_energy_over_the_mean_at_O_eV": -0.42}, "trapped_electrons": {"of_the_highest_filled_level": "In with 5 O has 16% (and gains 0.52 e), In with 5 O has 14% (and gains 0.44 e), In with 5 O has 5% (and gains 0.17 e)", "closest_of_those_metals": "In–In at 3.12 Å, against 3.34 in the perfect film"}}, "search": "13 relaxations at neighbouring places, 9 NEBs and 14 saddles", "ionising": "It can give electrons to the conduction band. In r²SCAN the lowest such way found has its top 0.09 eV over the start. That is only an upper bound, and has no rate, since the band lies well over its true edge at this k-point.", "hops": "None with a converged saddle and its electrons trapped all the way was found within about 3.5 eV, which doesn't show that there is none."}], "note_on_the_runs": "A run of rough relaxations has up to four, with the time of all and the steps of the longest.", "run_times": ["rough r²SCAN relaxations of a search, in our DFT code, 7 runs (179 atoms): 66 to 641 s each on 8 vCPUs (AMD EPYC).", "rough r²SCAN bands, with their saddles and descents, in our DFT code, 56 runs (179 atoms): 167 to 1,884 s each on 8 vCPUs (AMD EPYC).", "r²SCAN saddle search and single point, in our DFT code, 3 runs (179 atoms): 394 to 483 s each on 8 vCPUs (AMD EPYC).", "single points in HSE06, DD-PBE0, HISS, with the search for lower states, in our DFT code, 6 runs (179 atoms): 40 to 54 s each on one H200.", "HSE06 saddle search and single point, in our DFT code, 3 runs (179 atoms): 32 to 41 s each on one H200.", "r²SCAN relaxation and single point, in our DFT code, 4 runs (179 atoms): 306 to 323 s each on 8 vCPUs (AMD EPYC, Intel Xeon).", "HSE06 relaxation and single point, in our DFT code, 3 runs (179 atoms): 20 to 29 s each on one H200.", "the whole cell's rough r²SCAN force constants, by finite differences, in our DFT code, 4 runs (179 atoms): 211 to 235 s each on one H200."]}